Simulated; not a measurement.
{"title": "Ordered monolayers of R–OH (R = 1H,1H,2H,2H-perfluorodecyl) on bare Cu(100)", "method": "Plane-wave PAW DFT in VASP 6.6.1, at 0 K with no vibrations. rev-vdW-DF2 relaxed the structures, and r²SCAN+rVV10, optB88-vdW and BEEF-vdW are single points on those. The three vdW-DFs use VASP's recommended PAW datasets at 500 eV, and r²SCAN+rVV10 harder ones at 600 eV. The single points have real-space projectors, a dipole correction and on a metal a finer mesh of k-points than the relaxations. Smearing is Gaussian, of 0.15 eV on a metal and otherwise 0.03, and energies are extrapolated to none. At each density, rigid molecules with extended chains were packed from random starts, the learned potential PET-MAD-S with D3 relaxed and varied the best of those, and DFT relaxed the lowest few. The free molecule is the lowest of up to four conformers, with its chain extended.", "known_errors": "This kind of calculation missed our marks against measured monolayers, each of which was compared at its measured density, or else at the one with the lowest energy per molecule. For 33 layers the change of work function was off by 0.5 to 0.6 eV (69 to 87%, by the functional), mostly too negative, which is about as poor as guessing one value. Only 8 of those were measured from a clean face, and there rev-vdW-DF2 was off by 0.4 eV (56%). The tilts of 22 were off by 23° (109%), mostly too large. The thicknesses of 13 were off by 18%, and the densities of 18 by 19%, both mostly too small. The energies are unchecked. A second, harder search of 55 random layers found a packing over 0.1 eV lower for 3 of them, by up to 0.3 eV (16%). It moved their changes of work function, which depend strongly on the packing, by about 0.14 eV (12%) on average, and by up to 1.6 eV. Finer k-points moved 16 layers' energies by at most 0.02 eV (0.3% on average). The layer is a perfect crystal with at most three molecules in its cell, on a flat face. So small a cell can space the heads unevenly, which overstates a layer's crowding. A real layer has disordered chains, domains and pinholes, and may rebuild the face, as thiolates do on Cu, Ag and Au by binding adatoms. The search started from the stated form of the head, with acidic protons free to move, so another form may be lower. No barrier to forming the layer, or to its falling apart, was calculated. The energies leave out the entropy that a gas loses on binding, and any solvent, so they don't by themselves say which density forms. ", "face": {"name": "bare Cu(100)", "made": "The slab was cut from the bulk crystal, with 4 atomic layers. The lowest 2 are held at the bulk's places. It keeps the lattice constants of r²SCAN+rVV10, and was relaxed again in each layer's own cell."}, "molecule": {"formula": "C₁₀H₅F₁₇O", "smiles": "OCCC(F)(F)C(F)(F)C(F)(F)C(F)(F)C(F)(F)C(F)(F)C(F)(F)C(F)(F)F", "R": "1H,1H,2H,2H-perfluorodecyl"}, "equation": "R–OH → RO* + ½ H₂", "notation": "* marks what is on the face, and a negative energy is downhill from the clean face and the gas. A tilt is from the face's normal, and the thickness runs from the clean face's highest atom to each molecule's highest, both other than H, and is averaged over the cell's molecules. The change of work function is that of the vacuum level over the face, against that under the slab.", "layers": [{"molecules_per_nm²": 3.16, "area_per_molecule_Å²": 31.7, "molecules_in_the_cell": 1, "k_points": "7×7", "energy_of_the_equation_per_molecule_eV": {"rev-vdW-DF2": -1.02, "r²SCAN+rVV10": -1.43, "optB88-vdW": -1.56, "BEEF-vdW": -0.95}, "energy_per_area_in_rev-vdW-DF2_eV_per_nm²": -3.2, "change_of_work_function_eV": {"rev-vdW-DF2": 0.49, "r²SCAN+rVV10": 0.5, "optB88-vdW": 0.51, "BEEF-vdW": 0.64}, "work_function_of_the_clean_slab_eV": {"rev-vdW-DF2": 4.81, "r²SCAN+rVV10": 4.66, "optB88-vdW": 4.87, "BEEF-vdW": 4.73}, "tilt_of_each_tail_degrees": [41], "thickness_Å": 12.4, "gauche_bonds_within_the_cell's_tails": 0, "each_molecule's_bonds_to_the_face_Å": ["O–Cu 2.13, O–Cu 2.15, O–Cu 2.21, O–Cu 2.22"], "packings_relaxed_with_the_potential": 59, "DFT's_other_packings_above_it_eV_per_molecule": [0.02, 0.11]}, {"molecules_per_nm²": 2.63, "area_per_molecule_Å²": 38.0, "molecules_in_the_cell": 1, "k_points": "8×6", "energy_of_the_equation_per_molecule_eV": {"rev-vdW-DF2": -1.05, "r²SCAN+rVV10": -1.47, "optB88-vdW": -1.58, "BEEF-vdW": -0.91}, "energy_per_area_in_rev-vdW-DF2_eV_per_nm²": -2.7, "change_of_work_function_eV": {"rev-vdW-DF2": -0.26, "r²SCAN+rVV10": -0.26, "optB88-vdW": -0.24, "BEEF-vdW": -0.13}, "work_function_of_the_clean_slab_eV": {"rev-vdW-DF2": 4.81, "r²SCAN+rVV10": 4.66, "optB88-vdW": 4.84, "BEEF-vdW": 4.74}, "tilt_of_each_tail_degrees": [52], "thickness_Å": 10.6, "gauche_bonds_within_the_cell's_tails": 0, "each_molecule's_bonds_to_the_face_Å": ["O–Cu 2.14, O–Cu 2.16, O–Cu 2.19, O–Cu 2.20"], "packings_relaxed_with_the_potential": 78, "DFT's_other_packings_above_it_eV_per_molecule": [0.01, 0.05]}, {"molecules_per_nm²": 2.25, "area_per_molecule_Å²": 44.4, "molecules_in_the_cell": 1, "k_points": "5×7", "energy_of_the_equation_per_molecule_eV": {"rev-vdW-DF2": -1.04, "r²SCAN+rVV10": -1.45, "optB88-vdW": -1.56, "BEEF-vdW": -0.91}, "energy_per_area_in_rev-vdW-DF2_eV_per_nm²": -2.3, "change_of_work_function_eV": {"rev-vdW-DF2": -0.51, "r²SCAN+rVV10": -0.52, "optB88-vdW": -0.5, "BEEF-vdW": -0.4}, "work_function_of_the_clean_slab_eV": {"rev-vdW-DF2": 4.81, "r²SCAN+rVV10": 4.65, "optB88-vdW": 4.83, "BEEF-vdW": 4.73}, "tilt_of_each_tail_degrees": [59], "thickness_Å": 10.0, "gauche_bonds_within_the_cell's_tails": 0, "each_molecule's_bonds_to_the_face_Å": ["O–Cu 2.15, O–Cu 2.18, O–Cu 2.18, O–Cu 2.23"], "packings_relaxed_with_the_potential": 63, "DFT's_other_packings_above_it_eV_per_molecule": [0.05, 0.2]}], "between_the_densities": {"molecules_per_nm²_with_the_lowest_energy_per_molecule": {"rev-vdW-DF2": 2.63, "r²SCAN+rVV10": 2.63, "optB88-vdW": 2.63, "BEEF-vdW": 3.16}, "one_density_is_within_0.05_eV_of_the_lowest_in_every_method": true, "energy_of_each_added_molecule_eV": {"from 2.25 to 2.63 per nm²": {"rev-vdW-DF2": -1.1, "r²SCAN+rVV10": -1.6, "optB88-vdW": -1.7, "BEEF-vdW": -0.9}, "from 2.63 to 3.16 per nm²": {"rev-vdW-DF2": -0.9, "r²SCAN+rVV10": -1.2, "optB88-vdW": -1.5, "BEEF-vdW": -1.1}}, "note": "An added molecule's energy is a small difference between two layers, which magnifies their errors several times."}, "structure_of_one_layer": {"molecules_per_nm²": 3.16, "cell_Å": [[-5.035, 2.518, 0.0], [-2.518, -5.035, 0.0], [0.0, 0.0, 36.0]], "atoms_Å": ["Cu -3.78 -1.26 1.00 held", "Cu -2.52 0.00 2.78 held", "Cu -3.78 -3.78 4.57", "Cu -2.48 -2.50 6.42", "Cu -3.78 1.26 1.00 held", "Cu -5.04 -2.52 2.78 held", "Cu -3.76 -1.26 4.63", "Cu -2.55 -0.00 6.46", "Cu -1.26 -1.26 1.00 held", "Cu 0.00 0.00 2.78 held", "Cu -6.30 -1.27 4.63", "Cu -5.03 -0.00 6.39", "Cu -3.78 -3.78 1.00 held", "Cu -2.52 -2.52 2.78 held", "Cu -1.27 -1.25 4.64", "Cu 0.01 -0.04 6.45", "Cu -6.29 -1.26 1.00 held", "Cu -5.04 0.00 2.78 held", "Cu -3.77 1.27 4.64", "Cu -5.04 -2.49 6.42", "O -6.22 3.79 7.65", "C -6.07 3.91 9.08", "C -6.94 5.07 9.59", "C -6.43 5.60 10.92", "F -5.16 6.14 10.75", "F -6.32 4.57 11.83", "C -7.34 6.71 11.52", "F -8.61 6.20 11.60", "F -7.35 7.76 10.62", "C -6.92 7.26 12.93", "F -6.88 6.21 13.80", "F -5.68 7.80 12.82", "C -7.88 8.35 13.53", "F -7.93 9.40 12.67", "F -9.13 7.80 13.65", "C -7.45 8.88 14.95", "F -7.39 7.83 15.81", "F -6.20 9.44 14.84", "C -8.41 9.96 15.56", "F -8.45 11.03 14.72", "F -9.66 9.43 15.68", "C -7.98 10.48 16.98", "F -6.73 11.03 16.90", "F -7.95 9.43 17.85", "C -8.92 11.57 17.60", "F -8.40 11.94 18.80", "F -9.00 12.65 16.81", "F -10.16 11.07 17.81", "H -6.37 2.96 9.55", "H -5.01 4.09 9.31", "H -7.99 4.76 9.70", "H -6.89 5.90 8.87"]}, "run_times": ["rev-vdW-DF2 relaxation of a molecule in VASP, with the learned potential PET-MAD-S choosing the steps, 2 runs (33 atoms): 599 to 876 s each on 32 vCPUs (AMD EPYC).", "single points of a molecule in VASP, in rev-vdW-DF2, optB88-vdW, BEEF-vdW (33 atoms): 692 s on 32 vCPUs (AMD EPYC).", "single points of a molecule in VASP, in r²SCAN+rVV10 (33 atoms): 335 s on 32 vCPUs (AMD EPYC).", "rev-vdW-DF2 relaxation of a molecule in VASP, with the learned potential PET-MAD-S choosing the steps (2 atoms): 160 s on 8 vCPUs (AMD EPYC).", "single points of a molecule in VASP, in rev-vdW-DF2, optB88-vdW, BEEF-vdW (2 atoms): 206 s on 8 vCPUs (AMD EPYC).", "single points of a molecule in VASP, in r²SCAN+rVV10 (2 atoms): 183 s on 8 vCPUs (AMD EPYC).", "search over packings with the learned potential PET-MAD-S and D3, 3 runs (52 to 60 atoms): 304 to 349 s each on 16 vCPUs (Intel Xeon).", "rev-vdW-DF2 relaxation in VASP, with the learned potential PET-MAD-S choosing the steps, 9 runs (52 to 60 atoms): 1,252 to 3,861 s each on 32 vCPUs (AMD EPYC).", "rev-vdW-DF2 relaxation in VASP, with the learned potential PET-MAD-S choosing the steps, 7 runs (20 to 28 atoms): 569 to 1,081 s each on 16 vCPUs (AMD EPYC, Intel Xeon).", "single points in VASP, in rev-vdW-DF2, optB88-vdW, BEEF-vdW, 4 runs (52 to 60 atoms): 1,179 to 3,263 s each on 32 vCPUs (AMD EPYC).", "single points in VASP, in r²SCAN+rVV10, 6 runs (20 to 60 atoms): 721 to 2,227 s each on 32 vCPUs (AMD EPYC, Intel Xeon).", "single points in VASP, in rev-vdW-DF2, with spin, 3 runs (52 to 60 atoms): 611 to 995 s each on 32 vCPUs (AMD EPYC).", "single points in VASP, in rev-vdW-DF2, optB88-vdW, BEEF-vdW, 4 runs (20 to 28 atoms): 1,402 to 2,838 s each on 16 vCPUs (AMD EPYC, Intel Xeon)."]}